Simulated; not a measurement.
{"step": "SiClI2* → SiI2* + Cl*", "face": "CoSi(100)", "method": "r²SCAN+rVV10 single points in two plane-wave PAW programs, our DFT code and VASP 6.6.1 (at 600 eV, mostly on its GW or hard potentials, with real-space projectors and from a rough start in RPBE), on a saddle and the minima on its two sides, as rev-vdW-DF2 made them from a learned potential's path. They share the slab of 96 atoms, the k-mesh and the smearing. Both values are without spin, so that they can be compared. rev-vdW-DF2 found no moment at the saddle, though r²SCAN may have a lower, magnetic state. The minima needn't be the lowest states of the reactants and products, and a star marks what is adsorbed. This tests the programs, and says nothing of the functional's own error.", "bonded": {"before": "Cl to 1 Co; Si to 2 Co and 3 Si; I to 1 Co and 1 Si; I to 1 Co", "top": "Cl to 1 Co; Si to 2 Co and 3 Si; I to 1 Co and 1 Si; I to 1 Co", "after": "Cl to 1 Co and 1 Si; Si to 2 Co and 3 Si; I to 1 Co and 1 Si; I to 1 Co"}, "top_above_the_minimum_before_it_eV": {"our DFT code": 0.207, "VASP": 0.207, "difference": "0.000 eV, 0.0% of their mean size"}, "top_above_the_minimum_after_it_eV": {"our DFT code": 0.346, "VASP": 0.346, "difference": "0.000 eV, 0.0% of their mean size"}, "run_times": ["r²SCAN+rVV10 single point on a slab in our DFT code, with a search for lower electronic states, 3 runs (100 atoms): 147 to 250 s each on 16 vCPUs (AMD EPYC, Intel Xeon)."]}